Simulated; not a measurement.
{"property": "how strain changes a point defect's energies", "host": "θ-Al2O3", "formula": "Al2O3", "defect": "Ga on a site of Al paired with Si on a site of Al", "symbol": "Ga_Al–Si_Al", "method": "Plane-wave PAW DFT, in a supercell of 190 sites with one k-point away from Γ, Gaussian smearing of 0.01 eV and no symmetry, at 0 K and without vibrations, dispersion or spin–orbit coupling. Each charge starts from its own lowest site, structure and spin, which a search of many sites, rebonded shapes and random moves had found in r²SCAN and HSE06, without strain and with an older build. HSE06 relaxed the atoms to 0.005 eV/Å without strain, and to 0.01 at each strain of the series. DD-r²SCAN and r²SCAN each moved the atoms again, without strain. Each method has its own lattice and elastic constants, and its cutoff's middle is 510 eV in HSE06, 570 eV in DD-r²SCAN and 570 eV in r²SCAN. DD-r²SCAN is a dielectric-dependent global hybrid on r²SCAN, whose 33.2% of exact exchange is the inverse of r²SCAN's optical permittivity. Each relaxed cell was searched for lower electronic states. A strained one starts from the unstrained structure and magnetic order, so another form may come lower under strain. Dipoles come from the stress less the perfect supercell's, averaged over the defect's own symmetry. Charged formation energies have Kumagai and Oba's correction, with r²SCAN's static permittivity and its slope in the strain. Their dipoles take the band edge's own slope, in place of the program's estimated offset.", "known_error": "Against measurements, and as a share of their mean size, HSE06 missed the volumes of 12 dopants in Si, Ge, GaAs and diamond by 20% on average, the pressure shifts of 16 levels in Si, Ge, GaAs and InP by 19%, and the traceless dipoles of 6 defects in Si and diamond by 26%, with every clear sign right. Most of those levels' shifts are largely the band's own. No other host was checked, and so no oxide or nitride.", "definitions": "Strain and stress are positive in tension. The conventional cell's a lies along x and its b in the plane of x and y, and tensors are listed as xx, yy, zz, yz, xz and xy. The elastic dipole is minus the formation energy's slope in the strain, with the atoms' chemical potentials fixed. The relaxation volume is that energy's slope in the pressure, where 1 Å³ is 6.24 meV/GPa. It's the crystal's change of volume at a fixed number of sites. An atom's listed neighbours are only its nearest, and may leave out bonds that are over about a tenth longer. A charged defect's values depend on where its electrons go, and have the Fermi level tied to the valence band's top unless they name the conduction band. Where a strain splits either edge, dipoles and slopes take its mean, while the series takes the highest valence state and the lowest conduction one. Under biaxial strain the crystal is a film on the named plane with a free face, and under uniaxial stress a bar along the named direction with free sides, both by linear elasticity. The values hold only for the printed form and its copies under the host's symmetry. Any form on an unlike site or along an unlike bond wasn't strained, though it can lie close in energy and have slopes of the other sign.", "notes": [], "host_crystal": {"space_group": "C2/m", "a_b_c_Å": {"HSE06": [11.802, 2.908, 5.615], "DD-r²SCAN": [11.706, 2.886, 5.578], "r²SCAN": [11.809, 2.91, 5.621]}, "β_in_HSE06_degrees": 104.1, "volume_per_atom_Å3": {"HSE06": 9.35, "DD-r²SCAN": 9.14, "r²SCAN": 9.37}, "bulk_modulus_GPa": {"HSE06": 203, "DD-r²SCAN": 219, "r²SCAN": 203}, "elastic_constants_in_HSE06_GPa": {"C11": 295, "C12": 123, "C13": 148, "C15": -30, "C22": 427, "C23": 72, "C25": 16, "C33": 443, "C35": 16, "C44": 81, "C46": 23, "C55": 112, "C66": 132}, "band_gap_eV": {"HSE06": 6.6, "DD-r²SCAN": 8.9, "r²SCAN": 5.57}, "gap_under_pressure_meV_per_GPa": {"HSE06": 45.4, "DD-r²SCAN": 45.2, "r²SCAN": 44.9}, "dipole_to_add_per_unit_charge_for_the_conduction_band_in_HSE06_eV": [8.7, 9.1, 10.5, 0.0, -1.7, 0.0]}, "states": [{"charge": 1, "net_spin_μB": 0, "structure_in_HSE06": {"point_group_within_0.1_Å": "1", "in_words": "One Si has 4 O at 1.64 to 1.66 Å, and lies on a site of Al, which in the perfect crystal has 4 neighbours at a mean 1.76 Å. One Ga has 4 O at 1.80 to 1.87 Å, and lies on a site of Al, which in the perfect crystal has 4 neighbours at a mean 1.76 Å.", "nearest_atoms_Å": ["Ga -0.02 1.46 0.00", "Si 0.02 -1.46 0.00", "O 0.89 -2.82 0.27", "O 0.92 -0.13 0.28", "O -0.38 -1.45 -1.59", "O -1.21 -1.45 1.12", "O -0.41 1.46 -1.76", "O 0.97 2.95 0.32", "O -1.32 1.46 1.31"]}, "Bader_charges_and_volumes_in_HSE06": "Si +3.30 e and 2.8 Å³; Ga +1.99 e and 8.0 Å³; the perfect host's Al +2.58 e and 3.3 Å³; the perfect host's O -1.72 e and 13.4 Å³", "elastic_dipole_eV": {"HSE06": [1.2, 0.9, 0.0, 0.0, 1.7, 0.0], "DD-r²SCAN": [1.1, 0.9, -0.4, 0.0, 1.8, 0.0], "r²SCAN": [0.9, 0.8, -0.2, 0.0, 1.6, 0.0]}, "relaxation_volume_Å3": {"HSE06": 0.7, "DD-r²SCAN": 0.5, "r²SCAN": 0.5}, "relaxation_volume_with_the_Fermi_level_at_the_conduction_band_Å3": {"HSE06": 8.0, "DD-r²SCAN": 7.7, "r²SCAN": 7.7}, "slopes_of_the_formation_energy": {"meV_per_%_of_biaxial_strain": {"(0 0 1)": {"HSE06": -25, "DD-r²SCAN": -25, "r²SCAN": -20}}, "meV_per_%_of_strain_under_uniaxial_stress": {"[1 0 0]": {"HSE06": -16, "DD-r²SCAN": -16, "r²SCAN": -13}}}}, {"charge": -1, "net_spin_μB": 0, "structure_in_HSE06": {"point_group_within_0.1_Å": "1", "in_words": "One Si has 4 O at 1.64 to 1.84 Å and 1 Ga at 2.30 Å, and lies 0.31 Å from a site of Al, which in the perfect crystal has 4 neighbours at a mean 1.76 Å. One Ga has 3 O at 1.88 to 2.00 Å, 1 O at 2.19 Å and 1 Si at 2.30 Å, and lies 0.40 Å from a site of Al, which in the perfect crystal has 4 neighbours at a mean 1.76 Å. The host's other largest moves are O by 0.51 Å.", "nearest_atoms_Å": ["Ga -0.10 1.14 -0.03", "Si 0.10 -1.14 0.03", "O 1.44 -0.32 0.49", "O -0.22 -1.50 -1.63", "O -1.13 -1.51 1.28", "O 0.98 -2.74 0.29", "O -0.34 1.53 -1.85", "O -1.30 1.52 1.45", "O 1.02 2.76 0.32"]}, "Bader_charges_and_volumes_in_HSE06": "Si +2.65 e and 5.1 Å³; Ga +1.32 e and 10.4 Å³", "elastic_dipole_eV": {"HSE06": [12.7, -0.2, 11.3, -0.9, -1.4, -3.3], "DD-r²SCAN": [13.0, -0.7, 11.3, -1.0, -1.4, -3.5], "r²SCAN": [12.9, -0.2, 11.4, -0.9, -1.3, -3.3]}, "relaxation_volume_Å3": {"HSE06": 6.6, "DD-r²SCAN": 6.1, "r²SCAN": 6.6}, "relaxation_volume_with_the_Fermi_level_at_the_conduction_band_Å3": {"HSE06": -0.7, "DD-r²SCAN": -1.2, "r²SCAN": -0.6}, "slopes_of_the_formation_energy": {"meV_per_%_of_biaxial_strain": {"(0 0 1)": {"HSE06": -65, "DD-r²SCAN": -63, "r²SCAN": -67}}, "meV_per_%_of_strain_under_uniaxial_stress": {"[1 0 0]": {"HSE06": -88, "DD-r²SCAN": -92, "r²SCAN": -90}}}}], "levels": [{"transition": "(+1/-1)", "above_the_valence_band_eV": {"HSE06": 5.81, "DD-r²SCAN": 7.2, "r²SCAN": 4.94}, "growth_of_its_distance_from_the_valence_band_meV_per_GPa": {"HSE06": 18, "DD-r²SCAN": 17, "r²SCAN": 19}, "growth_of_its_distance_from_the_conduction_band_meV_per_GPa": {"HSE06": 27, "DD-r²SCAN": 28, "r²SCAN": 26}}], "agreement_of_the_methods": "Each of the defect's volumes and slopes has 3 methods. Of the 9 that aren't close to zero, they agree on every sign, and their range is a median 8% of the largest size. They agree on the order of the charges' volumes.", "series_in_HSE06": {"hydrostatic_pressure": {"volume_change_%": [-1.5, 0.0, 1.5], "pressure_GPa": [3.14, 0.0, -2.96], "band_gap_eV": [6.74, 6.601, 6.464], "charge_+1": {"change_in_formation_energy_meV": [13, 0, -14], "the_same_at_the_conduction_band_meV": [153, 0, -151], "mean_distance_from_Si_to_its_4_nearest_O_Å": [1.638, 1.642, 1.646], "mean_distance_from_Ga_to_its_4_nearest_O_Å": [1.827, 1.833, 1.84]}, "charge_-1": {"change_in_formation_energy_meV": [124, 0, -124], "mean_distance_from_Si_to_its_3_nearest_O_Å": [1.716, 1.722, 1.727], "mean_distance_from_Ga_to_its_3_nearest_O_Å": [1.931, 1.942, 1.953]}, "(+1/-1)_above_the_valence_band_eV": [5.863, 5.807, 5.752]}, "biaxial_strain_on_(0 0 1)": {"strain_%": [-2.0, -1.0, 0.0, 1.0, 2.0], "stress_GPa": [-8.42, -4.26, 0.0, 4.25, 8.42], "volume_change_per_unit_strain": 1.5, "band_gap_eV": [6.832, 6.719, 6.601, 6.475, 6.341], "rise_of_the_valence_top_beyond_its_mean_slope_meV": [-4, 0, 0, 0, -1], "charge_+1": {"change_in_formation_energy_meV": [48, 25, 0, -26, -53], "the_same_at_the_conduction_band_meV": [280, 144, 0, -152, -312], "mean_distance_from_Si_to_its_4_nearest_O_Å": [1.636, 1.639, 1.642, 1.645, 1.649], "mean_distance_from_Ga_to_its_4_nearest_O_Å": [1.822, 1.827, 1.833, 1.84, 1.847]}, "charge_-1": {"change_in_formation_energy_meV": [107, 58, 0, -72, -160], "mean_distance_from_Si_to_its_3_nearest_O_Å": [1.726, 1.724, 1.722, 1.719, 1.714], "mean_distance_from_Ga_to_its_3_nearest_O_Å": [1.927, 1.934, 1.942, 1.951, 1.96]}, "(+1/-1)_above_the_valence_band_eV": [5.836, 5.823, 5.807, 5.784, 5.753]}, "uniaxial_stress_along_[1 0 0]": {"strain_%": [-1.0, 0.0, 1.0], "stress_GPa": [-2.06, 0.0, 2.1], "volume_change_per_unit_strain": 0.44, "band_gap_eV": [6.627, 6.601, 6.574], "charge_+1": {"change_in_formation_energy_meV": [15, 0, -17], "the_same_at_the_conduction_band_meV": [42, 0, -44], "mean_distance_from_Si_to_its_4_nearest_O_Å": [1.641, 1.642, 1.643], "mean_distance_from_Ga_to_its_4_nearest_O_Å": [1.832, 1.833, 1.834]}, "charge_-1": {"change_in_formation_energy_meV": [88, 0, -87], "mean_distance_from_Si_to_its_3_nearest_O_Å": [1.719, 1.722, 1.725], "mean_distance_from_Ga_to_its_3_nearest_O_Å": [1.943, 1.942, 1.942]}, "(+1/-1)_above_the_valence_band_eV": [5.843, 5.807, 5.772]}}, "run_times": ["HSE06 relaxation and search for lower states of the perfect supercell, in the DFT code (190 atoms): 25 s on one H200.", "HSE06 relaxation and search for lower states, in the DFT code, 2 runs (190 atoms): 27 to 32 s each on one H100.", "HSE06 relaxations and searches for lower states under strain of the perfect supercell, in the DFT code, 3 runs (190 atoms): 43 to 73 s each on one H200.", "HSE06 relaxations and searches for lower states under strain, in the DFT code, 2 runs (190 atoms): 158 to 172 s each on one H100.", "DD-r²SCAN relaxation and search for lower states of the perfect supercell, in the DFT code (190 atoms): 34 s on one H200.", "DD-r²SCAN relaxation and search for lower states, in the DFT code, 2 runs (190 atoms): 38 to 39 s each on one H100.", "r²SCAN relaxation and search for lower states of the perfect supercell, in the DFT code (190 atoms): 121 s on 8 vCPUs (AMD EPYC).", "r²SCAN relaxation and search for lower states, in the DFT code, 2 runs (190 atoms): 133 to 199 s each on 8 vCPUs (AMD EPYC 9755)."]}